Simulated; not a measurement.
{"series": "Adsorption of the compounds MMe3 on hydroxylated α-Al₂O₃(0001), with 15.3 bridging OH per nm²", "what_changes": "the central atom M", "about": "These values are gathered from the members' own records, and the series may have further members that aren't given here. A pair of members is compared in the methods that have both. The methods disagree on it if two put it in opposite orders, each by more than any stated margin, and it's otherwise too close to tell if one is within that margin. Signs are counted likewise. A percentage is null where the mean size is within the margin. Agreement between methods doesn't show that they're right.", "quantities": [{"quantity": "adsorption energy, in eV", "methods_and_checks": ["Plane-wave PAW DFT, with one adsorbate in a periodic slab's cell. A learned potential proposed the poses, r²SCAN+rVV10 relaxed the best, and the other functionals took its lowest structure, which they relaxed again on metals and left as it was elsewhere, so another form may be lower in them. Each value is for the lowest structure found in which the adsorbate stays whole, counted from the clean slab and the free adsorbate, and is negative for binding. A member that reacted in every start, or in effect in its lowest structure, is missing. Reactions weren't searched for and no barrier was calculated, so a member with no remark on a lower product may be only metastable too. Members can also differ in their cell, as each one's coverage shows, and unlike surfaces in their slab's thickness and in how fully they're ended."], "members": [{"member": "BMe3", "note": "0.7 per nm²; B bonded to the surface's O at 1.70 Å; its class is unchecked against measurements", "r²SCAN+rVV10": -0.55, "rev-vdW-DF2": -0.49, "RPBE-D3": -0.51, "HSE06-D3": -0.6, "ωB97M-V": -0.6}, {"member": "AlMe3", "note": "0.7 per nm²; Al bonded to the surface's O at 1.93 Å; counted from the monomer, though its vapour can be largely dimers; its class is unchecked against measurements", "r²SCAN+rVV10": -1.71, "rev-vdW-DF2": -1.49, "RPBE-D3": -1.49, "HSE06-D3": -1.78, "ωB97M-V": -1.71}, {"member": "PMe3", "note": "0.7 per nm²; no bond to the surface; its class is unchecked against measurements", "r²SCAN+rVV10": -0.63, "rev-vdW-DF2": -0.57, "RPBE-D3": -0.63, "HSE06-D3": -0.73, "ωB97M-V": -0.61}, {"member": "GaMe3", "note": "0.7 per nm²; Ga bonded to the surface's O at 2.12 Å; its class is unchecked against measurements", "r²SCAN+rVV10": -1.2, "rev-vdW-DF2": -0.99, "RPBE-D3": -1.0, "HSE06-D3": -1.24, "ωB97M-V": -1.2}, {"member": "AsMe3", "note": "0.7 per nm²; no bond to the surface; its class is unchecked against measurements", "r²SCAN+rVV10": -0.51, "rev-vdW-DF2": -0.46, "RPBE-D3": -0.54, "HSE06-D3": -0.63, "ωB97M-V": -0.54}, {"member": "InMe3", "note": "0.7 per nm²; In bonded to the surface's O at 2.33 Å; its class is unchecked against measurements", "r²SCAN+rVV10": -1.29, "rev-vdW-DF2": -1.06, "RPBE-D3": -1.07, "HSE06-D3": -1.35, "ωB97M-V": -1.3}, {"member": "SbMe3", "note": "0.7 per nm²; no bond to the surface; its class is unchecked against measurements", "r²SCAN+rVV10": -0.57, "rev-vdW-DF2": -0.5, "RPBE-D3": -0.6, "HSE06-D3": -0.73, "ωB97M-V": -0.6}, {"member": "BiMe3", "note": "0.7 per nm²; no bond to the surface; its class is unchecked against measurements", "r²SCAN+rVV10": -0.51, "rev-vdW-DF2": -0.43, "RPBE-D3": -0.59, "HSE06-D3": -0.67, "ωB97M-V": -0.55}], "agreement": {"margin": 0.05, "all methods": {"on_each_member's_sign": {"agree": 8, "disagree": 0}, "on_each_pair's_order": {"agree": 19, "disagree": 1, "too_close_to_tell": 8}}, "rev-vdW-DF2 against r²SCAN+rVV10": {"on_each_member's_sign": {"agree": 8, "disagree": 0}, "on_each_pair's_order": {"agree": 23, "disagree": 0, "too_close_to_tell": 5}, "mean_difference": 0.122, "mean_absolute_difference_as_percent_of_the_mean_size": 14.1, "mean_absolute_difference_in_changes_between_members_as_percent_of_their_mean_size": 17.6}, "RPBE-D3 against r²SCAN+rVV10": {"on_each_member's_sign": {"agree": 8, "disagree": 0}, "on_each_pair's_order": {"agree": 21, "disagree": 0, "too_close_to_tell": 7}, "mean_difference": 0.0675, "mean_absolute_difference_as_percent_of_the_mean_size": 11.8, "mean_absolute_difference_in_changes_between_members_as_percent_of_their_mean_size": 28.5}, "HSE06-D3 against r²SCAN+rVV10": {"on_each_member's_sign": {"agree": 8, "disagree": 0}, "on_each_pair's_order": {"agree": 23, "disagree": 0, "too_close_to_tell": 5}, "mean_difference": -0.095, "mean_absolute_difference_as_percent_of_the_mean_size": 10.9, "mean_absolute_difference_in_changes_between_members_as_percent_of_their_mean_size": 11.2}, "ωB97M-V against r²SCAN+rVV10": {"on_each_member's_sign": {"agree": 8, "disagree": 0}, "on_each_pair's_order": {"agree": 21, "disagree": 0, "too_close_to_tell": 7}, "mean_difference": -0.0175, "mean_absolute_difference_as_percent_of_the_mean_size": 2.6, "mean_absolute_difference_in_changes_between_members_as_percent_of_their_mean_size": 5.6}}}]}